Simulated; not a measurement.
{"formula": "NaSr3OsO6", "space_group": "R-3c", "property": "Bader charges", "method": {"name": "r²SCAN, with Bader's analysis of the density", "program": "our DFT code", "known_error": "In our tests on over 100 crystals, our DFT code's and VASP's mean charges of an element differed by 0.01 e in the median, and by about 0.3 e at most, in perchlorates, where our DFT code's match a calculation with all the electrons."}, "notes": ["A Bader charge is not an oxidation state: in a salt it's usually smaller, and in an alloy it also counts how the atoms share the space.", "Our own script averages the atoms' charges, and gives any maximum of the density on a bond between two like atoms of a non-metal or metalloid to those atoms.", "The values leave out spin–orbit coupling.", "The remaining notes are on the crystal's structure and ground state.", "With spin–orbit coupling a gap in r²SCAN is usually too narrow, so it needn't be nearer the real one than the gap without.", "The magnetic orders were compared without spin–orbit coupling, which is strong on Os, and can change which is lowest.", "r²SCAN can choose the wrong magnetic order, or give one to a crystal that really has none."], "caution": "The crystal's structure or ground state is in some doubt; see the notes after the results.", "structure": {"cell": {"a": 9.663, "c": 11.538}, "sites": [["Na", "6a", 0, 0, 0.25], ["Sr", "18e", 0.3564, 0, 0.25], ["Os", "6b", 0, 0, 0], ["O", "36f", 0.023, 0.1776, 0.4003]], "relaxed_in": "r²SCAN", "starting_structure": "a guess, made by putting other elements into another crystal's structure, and relaxing or resizing it with learned potentials"}, "values": {"mean_charges_e": {"Na": 0.86, "Sr": 1.59, "Os": 2.21, "O": -1.31}, "mean_basin_volumes_Å3": {"Na": 7.9, "Sr": 16.6, "Os": 10.5, "O": 14.6}}, "ground_state": {"method": "r²SCAN", "program": "our DFT code", "energy_above_hull_meV_per_atom": 0, "magnetic_order": "antiferromagnetic"}, "notes_on_the_results": {"notes": ["The remaining notes are on the crystal's structure and ground state.", "Without a U, the gap in r²SCAN of a compound with moments on an open d shell can be several times too narrow."]}, "run_times": {"this_property": ["Our DFT code, r²SCAN single point with Bader charges (22 atoms, 128 k-points, spin-polarised): 35 s on 16 vCPUs (Intel Xeon)."]}}